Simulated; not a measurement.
{"subject": "a clean grain boundary", "material": "TiB2 (AlB2 type)", "boundary": "(10-11)[1-210] symmetric tilt boundary", "method": "Plane-wave PAW DFT in our DFT code, at 0 K, without vibrations or spin–orbit coupling. The cell is a periodic bicrystal of 42 atoms, with two equivalent boundaries about 14 Å apart. r²SCAN relaxed its atoms (to 0.01 eV/Å, from a shaken start in place of the program's test for saddles) and its third vector, with the other two held at r²SCAN's bulk lattice. The boundary's energy is the bicrystal's excess over the perfect crystal, on the same k-points in the plane. The work of separation is the energy to part one boundary into two faces in the same repeat, so it has no plastic work and no larger reconstruction. The faces are as the cut leaves them, and may keep part of the boundary. r²SCAN relaxed the faces on a coarser mesh, and their energy is on the bicrystal's. The values in PBEsol and RPBE are single points on r²SCAN's structures, scaled evenly to each method's own bulk volume. The bicrystal's mesh has 270 k-points, a Gaussian smearing of 0.15 eV is extrapolated to none, and the smooth cutoff's middle is 450 eV in r²SCAN, 450 eV in PBEsol and 450 eV in RPBE. The search for lower electronic states was on for these energies.", "search": "Potentials only proposed the structures. 684 trials, many with annealing, varied the grains' slide and the boundary's number of atoms, in repeats of up to 3 coincidence cells, at the crystal's own composition. Most ran on the learned potential NEP89, and the learned potential PET-MAD ranked the best. The first two searches, which were independent, ended on the same energy. r²SCAN relaxed 6 candidates, and this is the lowest that ended soundly, or the simplest within 0.003 J/m² plus 0.7% of it. The cut is the weakest that the potential found among 18 flat and wavy ones.", "lab_check": "Our energies of conducting compounds' boundaries have no lab check, as we found no usable measurement.", "our_tests": "These are of samples from all our crystals. Of 62 boundaries searched again, about three times as long and from other seeds, 4 fell by 3 to 5% in energy and no other by over 1%. In 30, grains 1.7 times as thick changed the energy by 1.3% on average (at most 6.5%), and the excess volume by 0.03 Å (10% of its mean). Relaxing 13 again, with no symmetry and the program's own tolerances and test for saddles, left 12 within 0.5%, while one grain of the other transformed. On six, VASP's r²SCAN was within 3% of our DFT code's in the work of separation, and in the energy within 4%, or 0.003 J/m² for a twin of 0.02.", "doubts": ["Its work of separation is an upper bound, as a larger repeat or a further search may find a weaker cut."], "geometry": {"relation": "The upper grain is the lower one turned by 180° about the boundary's normal.", "disorientation_deg": 78, "lower_grain's_directions": {"x": "[1-210]", "y": "[10-1-2]"}, "r²SCAN_lattice_constants_A": [3.025, 3.025, 3.222], "in_series": ["symmetric tilt about [1-210], at 102° (the tilt angle, which is 0° on (0001))", "twins by 180° about the boundary's normal"]}, "boundary_energy_J_m2": {"r²SCAN": 2.985, "PBEsol": 3.023, "RPBE": 2.777}, "work_of_separation_J_m2": {"r²SCAN": 3.51, "PBEsol": 3.98, "RPBE": 3.01}, "agreement": "The methods agree on the sign of the boundary's energy, and span 8% of r²SCAN's value. The methods agree on the sign of the work of separation, and span 28% of r²SCAN's value.", "r²SCAN_form": {"about": "A bond joins unlike atoms within 2.97 Å, so any between like atoms go uncounted. An atom is disturbed if its nearest shells, of twelve or more atoms, lie, as a root mean square, over a tenth of the shortest bond from their places in either grain. A hole's radius is the distance from its middle to the nearest nucleus. Counts are for one boundary.", "excess_volume_A3_per_A2": 0.22, "repeat_in_coincidence_cells": 1, "repeat's_area_A2": 12.6, "the_boundary's_plane_is": "no mirror or glide plane", "disturbed_atoms_per_nm2": 47.8, "net_bonds_missing_per_nm2": 15.9, "bonds_cut_in_separation_per_nm2": 31.8, "shortest_distances_A": {"bicrystal": {"B–B": 1.73, "B–Ti": 2.3, "Ti–Ti": 2.71}, "bulk": {"B–B": 1.75, "B–Ti": 2.38, "Ti–Ti": 3.02}}, "roomiest_hole's_radius_A": {"bicrystal": 1.8, "bulk": 1.63}}, "r²SCAN_sites": {"about": "The 6 most disturbed of the boundary's unlike sites, and then the bulk's.", "columns": ["element", "height_over_the_boundary_A", "in_each_repeat", "bonds", "shortest_bond_A", "mean_bond_A", "voronoi_volume_A3", "bader_charge_e"], "rows": [["B", 0.33, 1, 6, 2.31, 2.45, 8.4, -0.79], ["Ti", 0.87, 1, 10, 2.3, 2.37, 11.0, 1.46], ["B", -1.15, 1, 5, 2.31, 2.35, 7.9, -0.74], ["B", 1.14, 1, 6, 2.31, 2.44, 7.9, -0.71], ["B", -1.76, 1, 5, 2.34, 2.39, 8.3, -0.6], ["Ti", -1.51, 1, 12, 2.33, 2.42, 10.4, 1.5], ["Ti", "bulk", null, 12, 2.38, 2.38, 10.3, 1.54], ["B", "bulk", null, 6, 2.38, 2.38, 7.6, -0.77]]}, "r²SCAN_other_forms": [{"repeat_in_coincidence_cells": 3, "boundary_energy_J_m2": 2.989, "excess_volume_A3_per_A2": 0.14}, {"repeat_in_coincidence_cells": 2, "boundary_energy_J_m2": 3.105, "excess_volume_A3_per_A2": 0.15}], "r²SCAN_structure": {"about": "The relaxed bicrystal, in Cartesian Å. One boundary lies at z = 14.45, and the other at about 0.", "cell": [[3.025, 0.0, 0.0], [-1.512, 4.153, 0.0], [0.0, 0.0, 28.905]], "atoms": ["B 0.00 0.49 0.33", "Ti 0.00 2.73 0.87", "B 1.51 0.87 1.14", "B 1.51 2.02 2.48", "Ti 0.00 0.23 2.80", "B 0.00 2.56 3.17", "B 0.00 3.67 4.52", "Ti 1.51 1.86 4.86", "B 0.00 0.07 5.20", "B 0.00 1.17 6.55", "Ti 0.00 3.52 6.89", "B 1.51 1.72 7.23", "B 1.51 2.82 8.58", "Ti 0.00 1.02 8.93", "B 0.00 3.37 9.26", "B 1.51 0.32 10.62", "Ti 1.51 2.67 10.95", "B 0.00 0.88 11.31", "B 0.00 1.96 12.70", "Ti 1.51 0.13 12.95", "B 1.51 2.54 13.30", "B 1.51 3.67 14.78", "Ti 1.51 1.42 15.33", "B 0.00 3.29 15.59", "B 0.00 2.13 16.93", "Ti 1.51 3.93 17.25", "B 1.51 1.59 17.62", "B 1.51 0.48 18.97", "Ti 0.00 2.29 19.31", "B 1.51 4.08 19.65", "B 1.51 2.98 21.00", "Ti 1.51 0.63 21.34", "B 0.00 2.43 21.68", "B 0.00 1.33 23.03", "Ti 1.51 3.13 23.38", "B 1.51 0.78 23.71", "B 0.00 3.83 25.07", "Ti 0.00 1.48 25.41", "B 1.51 3.27 25.76", "B 1.51 2.19 27.15", "Ti 0.00 4.02 27.40", "B 0.00 1.61 27.76"]}, "run_times": ["search for the boundary's low forms, on the learned potential NEP89 (in LAMMPS) and the learned potential PET-MAD, 2 runs: 276 to 386 s each on 16 vCPUs (AMD EPYC, Intel Xeon).", "r²SCAN relaxation of the bulk, in our DFT code (3 atoms): 21 s on 16 vCPUs (AMD EPYC).", "r²SCAN relaxation of one form of the boundary, with single points of it and of the perfect crystal, in our DFT code, 6 runs (36 to 108 atoms): 39 to 123 s each on 16 vCPUs (AMD EPYC).", "r²SCAN single points of the bicrystal and the perfect crystal, in our DFT code, 2 runs (42 to 72 atoms): 148 to 176 s each on 16 vCPUs (AMD EPYC).", "search for the weakest cut, on the learned potential PET-MAD (42 atoms): 36 s on 16 vCPUs (AMD EPYC).", "r²SCAN relaxation and single point of the cleaved cell, in our DFT code (42 atoms): 152 s on 16 vCPUs (AMD EPYC).", "PBEsol relaxation of the bulk, in our DFT code (3 atoms): 17 s on 16 vCPUs (AMD EPYC).", "PBEsol single points of the bicrystal and the perfect crystal, in our DFT code (42 atoms): 63 s on 16 vCPUs (AMD EPYC).", "PBEsol single point of the cleaved cell, in our DFT code (42 atoms): 60 s on 16 vCPUs (AMD EPYC).", "RPBE relaxation of the bulk, in our DFT code (3 atoms): 17 s on 16 vCPUs (AMD EPYC).", "RPBE single points of the bicrystal and the perfect crystal, in our DFT code (42 atoms): 67 s on 16 vCPUs (AMD EPYC).", "RPBE single point of the cleaved cell, in our DFT code (42 atoms): 71 s on 16 vCPUs (AMD EPYC).", "r²SCAN single points of the bicrystal and the perfect crystal, in our DFT code (108 atoms): 139 s on 32 vCPUs (AMD EPYC)."]}